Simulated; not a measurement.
{"film": "amorphous In–Zn oxide (In:Zn = 1:3)", "defect": "two H in an oxygen vacancy", "series": "Pairs of H in oxygen vacancies in amorphous In–Zn oxide (In:Zn = 1:3), from site to site", "method": "Plane-wave PAW DFT in our DFT code, at the one k-point (¼, ¼, ¼) and at the film's own fixed lattice. r²SCAN found the structures, with the middle of a smooth cutoff at 330 eV in the searches and then at 540 eV. HSE06, DD-PBE0 and HISS are single points at those structures, at 510 eV. DD-PBE0 has 1/ε∞ = 0.252 of exact exchange, by the film's calculated ε∞, and HISS is a double range-separated hybrid. An even number of electrons was relaxed without spin, and then tested for a lower magnetic state in r²SCAN, but in the hybrids only at saddles with a narrow gap. \"HSE06, relaxed\" is no single point, but has each structure converged again in HSE06. At each charge DFT relaxed starting structures about the site, and for a full shell that stayed there a learned potential proposed more. The lowest form at the site was taken, which needn't be the lowest in the cell. Where hops were searched, it then settled, step by step, into any lower minimum that it reaches with its electrons kept, either over less than 0.2 eV or, if that minimum is no hop away, by a way no higher than its lowest hop. Values are for the settled form unless they say otherwise. At charge 0 only forms with both H on metals were searched, and others may lie lower. At +2, which was searched less widely, the pair is H₂, or one H on metal with a hydroxyl near it. A hop moves an O or H by over 1.5 Å to another site, or changes what an H is bonded to. It keeps any trapped electrons at every minimum and saddle on its way, and in r²SCAN has a barrier back of at least 0.15 eV. Its barrier is r²SCAN's highest saddle over the start, with no zero-point energy or correction for images. Where it has several, those within 0.1 eV of that one were tested too, and some lower ones, as where its prefactor is large. Its rate adds the waiting time over any of them that lengthens the wait by a quarter or more in some method. An untested one may still be the slowest. A rate is along that one way, and counts no time in any minimum but the start. A hop's end may fall further. A single hop may be undone, so these aren't the activation energies of diffusion. Climbing-image nudged elastic bands (NEBs) ran towards the likeliest neighbouring minima. A saddle was sought at each hump, and any that converged was relaxed down both sides, until saddles, or NEBs with no hump, joined the two ends, or a few rounds had run. The lowest hops found are given, with each sort of end in turn. Rates are from harmonic transition-state theory with quantum modes and no thermal expansion, times Skodje and Truhlar's tunnelling factor for a parabolic barrier. A prefactor is one saddle's rate divided by exp(−barrier/kT), so it includes the zero-point energy, which the barrier leaves out. Every method's rate has r²SCAN's prefactor, in which any other mode within 15 cm⁻¹ of zero counts as 15. The modes are the whole cell's, at the lower cutoff. Structures and charges are r²SCAN's. In, Ga and Zn count as bonded to O within 2.65, 2.35 and 2.5 Å, and to H within 2.45, 2.2 and 2.25. A bond to O is broken or made if it passes that by 0.15 Å on both sides. Coordinates are in Å from the O, the vacant site, the H or the middle of two H.", "film's_making": "The film is modelled by 7 cubic, periodic and stoichiometric cells of 153 atoms, with no surface and no hydrogen of their own. A learned potential cooled each from a melt, at 30 K/ps from 1,900 to 700 K, at no pressure. Most compositions were cooled more slowly, but those like this one then tend to crystallise. 3 more of this film's cells were dropped for beginning to crystallise. r²SCAN relaxed the cells to zero pressure, though a cube keeps a shear stress of about 1 GPa, and aged them: it put a vacancy (neutral, and +2) or a proton at each O, or a hydride beside each metal atom, relaxed, undid that and relaxed again, and kept any form that was over 0.04 eV lower with no O–O or metal–metal bond. A wider search can still find lower ones. A sputtered or ALD film isn't made so, and its structure may differ.", "known_errors": "At 34 sites r²SCAN's search was repeated with twice the effort and another seed. Of their 50 lowest barriers, 37 stayed within 0.05 eV. The rest moved by a median of 24%, and three several-fold, mostly as the defect began in another form. At the full cutoff and with opposite finite differences, 12 hops' r²SCAN prefactors moved by 0.08 of a decade (root mean square; 20%), but the harmonic approximation itself wasn't tested. Converged again in cells eight times as large, in r²SCAN at the lower cutoff, 61 barriers moved by 0.10 eV (root mean square; 12% of their mean), and most where the defect rearranges the film widely. Nine more had saddles whose filled level lay over r²SCAN's conduction edge or within 0.3 eV of it, and at least four of those ionised. Even with their electrons kept at the defect, the nine fell by 25% on average (17% in HSE06 at those structures), and two by over 75%. At the same structures, 31 r²SCAN barriers differed in VASP by 0.05 eV (root mean square; 6%). Against the RPA at the same structures, 36 barriers of defects with H were on average 12% lower in r²SCAN, and 7 to 8% in HSE06 and DD-PBE0, while HISS's scattered by 12%. For 24 of bare vacancies, the root mean square difference was 5% in HSE06 and DD-PBE0, 10% in r²SCAN and 14% in HISS.", "lab_check": "We found no measured barrier or rate that is known to be this defect's, so these values are unchecked. Models of films' anneals and transistors' drift that were built on like calculations have missed their tests against measurements.", "cell": {"atoms": "In18 Zn54 O81", "side_Å": 12.35, "film's_density_g/cm³": 6.03}, "site": "cell 1, site 129 (In3Zn), an O that was chosen at random, apart from its cell's others", "charges": [{"charge": "0", "start": {"vacant_O_site_in_the_perfect_film": {"its_metals_(and_how_many_O_each_has)": "Zn at 2.02 Å (4 O), In at 2.11 Å (5 O), In at 2.11 Å (6 O), In at 2.45 Å (6 O)", "Bader_charge_e": -1.28, "electron's_potential_energy_over_the_mean_at_O_eV": 0.07}, "hydrogen_is": "two H on metals", "hydrogen": [{"nearest_O_Å": 2.51, "its_metals": "Zn at 1.71 Å (3 O), In at 1.80 Å (5 O)", "other_H_Å": 2.092, "Bader_charge_e": -0.43}, {"nearest_O_Å": 2.468, "its_metals": "In at 1.77 Å (4 O), In at 2.08 Å (5 O)", "other_H_Å": 2.092, "Bader_charge_e": -0.43}]}, "search": "61 relaxations at neighbouring places, 19 NEBs and 20 saddles", "ionising": "It can give electrons to the conduction band, as it becomes H₂. In r²SCAN the lowest such way found has its top 0.65 eV over the start. That is only an upper bound, and has no rate, since the band lies well over its true edge at this k-point.", "hops": [{"hop": "H moves among the metals", "saddles_on_the_way": 1, "H_moves_Å": [0.56, 2.49], "film's_change": {"furthest_move": "O by 0.77 Å", "move_over_0.5_Å": "1 O and 1 Zn", "bonds_broken": "2 Zn–O"}, "saddle": {"its_unstable_mode_moves_most": "H", "hydrogen": [{"nearest_O_Å": 2.57, "its_metals": "Zn at 1.74 Å (3 O), In at 1.86 Å (5 O)", "other_H_Å": 2.832, "Bader_charge_e": -0.46}, {"nearest_O_Å": 2.191, "its_metals": "In at 1.80 Å (4 O)", "other_H_Å": 2.832, "Bader_charge_e": -0.38}], "atoms_within_3.5_Å_of_the_moving_H_xyz": "H 0.00 0.00 0.00; In -0.93 -1.49 -0.37; O 1.12 1.09 1.54; Zn 1.48 0.01 -1.77; Zn 0.53 2.27 0.10; O -1.38 1.88 -0.34; O -0.30 -0.77 -2.27; O 0.94 -2.28 0.57; Zn -1.25 1.01 -2.11; In 0.84 -1.01 2.40; H -1.00 -1.25 2.34; O -2.93 -0.66 -0.03; O 0.51 1.80 -2.41; In -2.78 1.13 1.06; O 3.10 -0.43 -0.68; Zn 2.98 0.97 0.83; Zn -0.06 1.70 2.95", "imaginary_wavenumber_cm⁻¹": 270}, "end": {"hydrogen_is": "two H on metals", "hydrogen": [{"nearest_O_Å": 2.559, "its_metals": "Zn at 1.74 Å (3 O), In at 1.85 Å (5 O)", "other_H_Å": 3.505, "Bader_charge_e": -0.45}, {"nearest_O_Å": 2.218, "its_metals": "Zn at 1.60 Å (4 O), Zn at 1.95 Å (4 O), In at 2.37 Å (4 O)", "other_H_Å": 3.505, "Bader_charge_e": -0.41}]}, "end_over_the_start_eV": {"r²SCAN": 0.4, "HSE06": 0.37, "DD-PBE0": 0.37, "HISS": 0.25, "HSE06, relaxed": 0.37}, "barrier_eV": {"r²SCAN": 0.63, "HSE06": 0.65, "DD-PBE0": 0.65, "HISS": 0.68, "HSE06, relaxed": 0.64}, "barrier's_range_across_methods": {"eV": 0.05, "percent_of_their_mean": 7}, "zero-point_change_eV": -0.05, "rates": {"100 °C": {"prefactor_THz": 310.0, "log10_of_the_rate_per_second": {"r²SCAN": 5.9, "HSE06": 5.7, "DD-PBE0": 5.7, "HISS": 5.3, "HSE06, relaxed": 5.8}, "range_in_decades": 0.6, "H's_rate_over_D's": 1.7}, "250 °C": {"prefactor_THz": 240.0, "log10_of_the_rate_per_second": {"r²SCAN": 8.3, "HSE06": 8.1, "DD-PBE0": 8.1, "HISS": 7.8, "HSE06, relaxed": 8.2}, "range_in_decades": 0.4, "H's_rate_over_D's": 1.5}, "400 °C": {"prefactor_THz": 220.0, "log10_of_the_rate_per_second": {"r²SCAN": 9.6, "HSE06": 9.5, "DD-PBE0": 9.4, "HISS": 9.3, "HSE06, relaxed": 9.5}, "range_in_decades": 0.3, "H's_rate_over_D's": 1.4}}}, {"hop": "H moves among the metals", "saddles_on_the_way": 1, "H_moves_Å": [1.11, 3.06], "film's_change": {"furthest_move": "O by 0.76 Å", "move_over_0.5_Å": "3 O and 3 Zn", "bonds_broken": "5 Zn–O", "bonds_made": "1 In–O and 4 Zn–O"}, "saddle": {"its_unstable_mode_moves_most": "H", "hydrogen": [{"nearest_O_Å": 2.645, "its_metals": "Zn at 1.75 Å (3 O), In at 1.89 Å (5 O)", "other_H_Å": 2.354, "Bader_charge_e": -0.47}, {"nearest_O_Å": 2.17, "its_metals": "Zn at 1.83 Å (4 O), In at 1.88 Å (5 O)", "other_H_Å": 2.354, "Bader_charge_e": -0.44}], "atoms_within_3.5_Å_of_the_moving_H_xyz": "H 0.00 0.00 0.00; Zn 0.58 0.89 1.49; In -1.80 0.46 -0.29; O 2.13 0.40 0.03; O -1.37 0.28 1.84; O -0.45 1.21 -1.96; H -0.12 -2.10 1.05; Zn 1.28 1.64 -1.16; In 1.71 -1.64 0.96; In -0.20 -2.11 -1.74; O -2.08 -1.34 -1.41; Zn -1.36 -1.67 2.20; O 1.58 -0.34 2.73; O 1.64 -2.67 -0.97; O -2.03 2.75 0.02", "imaginary_wavenumber_cm⁻¹": 241}, "end": {"hydrogen_is": "two H on metals", "hydrogen": [{"nearest_O_Å": 2.622, "its_metals": "In at 1.82 Å (5 O), In at 2.15 Å (4 O)", "other_H_Å": 3.461, "Bader_charge_e": -0.44}, {"nearest_O_Å": 2.413, "its_metals": "Zn at 1.59 Å (3 O), Zn at 1.69 Å (3 O)", "other_H_Å": 3.461, "Bader_charge_e": -0.4}]}, "end_over_the_start_eV": {"r²SCAN": -0.46, "HSE06": -0.47, "DD-PBE0": -0.47, "HISS": -0.59, "HSE06, relaxed": -0.48}, "barrier_eV": {"r²SCAN": 0.88, "HSE06": 0.87, "DD-PBE0": 0.88, "HISS": 0.9, "HSE06, relaxed": 0.86}, "barrier's_range_across_methods": {"eV": 0.04, "percent_of_their_mean": 4}, "zero-point_change_eV": -0.03, "rates": {"100 °C": {"prefactor_THz": 130.0, "log10_of_the_rate_per_second": {"r²SCAN": 2.3, "HSE06": 2.3, "DD-PBE0": 2.3, "HISS": 2.0, "HSE06, relaxed": 2.5}, "range_in_decades": 0.5, "H's_rate_over_D's": 1.6}, "250 °C": {"prefactor_THz": 110.0, "log10_of_the_rate_per_second": {"r²SCAN": 5.6, "HSE06": 5.6, "DD-PBE0": 5.6, "HISS": 5.4, "HSE06, relaxed": 5.7}, "range_in_decades": 0.4, "H's_rate_over_D's": 1.4}, "400 °C": {"prefactor_THz": 100.0, "log10_of_the_rate_per_second": {"r²SCAN": 7.4, "HSE06": 7.5, "DD-PBE0": 7.4, "HISS": 7.3, "HSE06, relaxed": 7.5}, "range_in_decades": 0.3, "H's_rate_over_D's": 1.3}}}]}], "note_on_the_runs": "A run of rough relaxations has up to four, with the time of all and the steps of the longest.", "run_times": ["rough r²SCAN relaxations of a search, in our DFT code, 16 runs (154 atoms): 243 to 640 s each on 8 vCPUs (AMD EPYC).", "rough r²SCAN bands, with their saddles and descents, in our DFT code, 19 runs (154 atoms): 103 to 2,268 s each on 8 vCPUs (AMD EPYC).", "r²SCAN saddle search and single point, in our DFT code, 3 runs (154 atoms): 218 to 403 s each on 8 vCPUs (AMD EPYC).", "single points in HSE06, DD-PBE0, HISS, with the search for lower states, in our DFT code, 4 runs (154 atoms): 34 to 45 s each on one H200.", "HSE06 saddle search and single point, in our DFT code, 2 runs (154 atoms): 24 s each on one H200.", "r²SCAN relaxation and single point, in our DFT code, 2 runs (154 atoms): 163 to 166 s each on 8 vCPUs (AMD EPYC, Intel Xeon).", "HSE06 relaxation and single point, in our DFT code, 2 runs (154 atoms): 21 to 25 s each on one H200.", "the whole cell's rough r²SCAN force constants, by finite differences, in our DFT code, 3 runs (154 atoms): 133 to 159 s each on one H200."]}